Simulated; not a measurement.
{"formula": "YNb2Ru5B2", "space_group": "Cmmm", "property": "plasma frequency and Fermi velocity", "method": {"name": "r²SCAN", "program": "The DFT code and BoltzTraP2 26.3.1", "known_error": "In our tests on 28 metals, its plasma frequencies missed the measured ones by 13% in the median and were mostly too high, most of all in the magnets Fe and FeSn, at 1.7 and 2.6 times the measured."}, "notes": ["BoltzTraP2 interpolated the bands from 2281 irreducible k-points. The sums over the Fermi surface are at 300 K, without spin–orbit coupling. The plasma frequency is Drude's, unscreened. All electrons are taken to have one mean free path λ, which isn't calculated. Correlations that make electrons heavier are left out."], "structure": {"cell": {"a": 13.365, "b": 13.52, "c": 3.072}, "sites": [["Y", "4i", 0, 0.1759, 0], ["Nb", "4e", 0.25, 0.25, 0], ["Nb", "4g", 0.3251, 0, 0], ["Ru", "2c", 0.5, 0, 0.5], ["Ru", "2d", 0, 0, 0.5], ["Ru", "8q", 0.1088, 0.3317, 0.5], ["Ru", "8q", 0.1843, 0.1016, 0.5], ["B", "4g", 0.1214, 0, 0], ["B", "4i", 0, 0.3794, 0]], "relaxed_in": "r²SCAN", "starting_structure": "a guess, made by putting other elements into another crystal's structure, and relaxing or resizing it with learned potentials"}, "values": {"plasma_frequency_eV": 2.76, "rms_fermi_velocity_1e5_m_per_s": 3.36, "resistivity_times_mean_free_path_1e-16_ohm_m2": 23.5, "lowest_plasma_frequency_eV": 2.42, "highest_plasma_frequency_eV": 3.3, "resistivity_times_mean_free_path_along_best_axis_1e-16_ohm_m2": 15.6, "resistivity_times_mean_free_path_along_worst_axis_1e-16_ohm_m2": 32.3}, "ground_state": {"method": "r²SCAN", "program": "dft", "energy_above_hull_meV_per_atom": 0, "magnetic_order": "none"}, "notes_on_the_results": {"notes": ["The plasma frequency is 3.30 eV along c, 2.46 along b and 2.42 along a, with a root mean square of 2.76. On their own k-mesh, these sums have 0.36 states per eV and atom at the Fermi level.", "The resistivity times λ is 15.6 × 10⁻¹⁶ Ω m² along c, 30.8 along a and 32.3 along b, with a harmonic mean of 23.5."]}, "run_times": {"this_property": ["r²SCAN single point with band energies, 12 runs (20 atoms, 144 k-points): from 13 s (bands at 59 k-points) to 79 s (bands at 761 k-points) on 16 vCPUs, summing to 8.7 min.", "BoltzTraP2, band interpolation and Boltzmann transport, 5 runs (20 atoms): from 2 s (12 bands, 59 irreducible k-points) to 32 s (12 bands, 2,281 irreducible k-points) on 4 vCPUs (AMD EPYC), summing to 48 s.", "Together these used 2.4 vCPU-hours."]}}